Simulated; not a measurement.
{"series": "The size of Ag on a site of In in crystals with a gap, at the charge -1", "what_changes": "the host", "about": "These values are gathered from the members' own records, and the series may have further members that aren't given here. A pair of members is compared in the methods that have both. The methods disagree on it if two put it in opposite orders, each by more than any stated margin, and it's otherwise too close to tell if one is within that margin. Signs are counted likewise. A percentage is null where the mean size is within the margin. Agreement between methods doesn't show that they're right.", "quantities": [{"quantity": "the relaxation volume with the Fermi level tied to the valence band's edge, in Å³", "methods_and_checks": ["Plane-wave PAW DFT, from supercells' stresses, with each method on its own lattice. Against measurements, and as a share of their mean size, HSE06 missed the volumes of 12 dopants in Si, Ge, GaAs and diamond by 20% on average, the pressure shifts of 16 levels in Si, Ge, GaAs and InP by 19%, and the traceless dipoles of 6 defects in Si and diamond by 26%, with every clear sign right. Most of those levels' shifts are largely the band's own. No other host was checked, and so no oxide or nitride."], "members": [{"member": "bixbyite In2O3", "HSE06": 4.1, "DD-r²SCAN": 3.8, "r²SCAN": 3.8}, {"member": "zinc-blende InP", "HSE06": -4.7, "DD-r²SCAN": -5.3, "r²SCAN": -6.1}], "agreement": {"margin": 0.7, "all methods": {"on_each_member's_sign": {"agree": 2, "disagree": 0}, "on_each_pair's_order": {"agree": 1, "disagree": 0}}, "DD-r²SCAN against HSE06": {"on_each_member's_sign": {"agree": 2, "disagree": 0}, "on_each_pair's_order": {"agree": 1, "disagree": 0}, "mean_difference": -0.45, "mean_absolute_difference_as_percent_of_the_mean_size": 10.2, "mean_absolute_difference_in_changes_between_members_as_percent_of_their_mean_size": 3.4}, "r²SCAN against HSE06": {"on_each_member's_sign": {"agree": 2, "disagree": 0}, "on_each_pair's_order": {"agree": 1, "disagree": 0}, "mean_difference": -0.85, "mean_absolute_difference_as_percent_of_the_mean_size": 19.3, "mean_absolute_difference_in_changes_between_members_as_percent_of_their_mean_size": 12.5}}}]}